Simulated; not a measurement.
{"property": "segregation of a dopant, solute or vacancy to a planar fault", "host": "Mo", "host_structure": "bcc", "fault": "top of the slip by 1/2[1 1 -1] on (1 1 2)", "guest": "Sn on a site of Mo", "series": ["Guests on sites of Mo at the top of the slip by 1/2[1 1 -1] on (1 1 2) in bcc Mo"], "definition": "A segregation energy is that of the cell with the guest at a site, less that with it at the reference, 11.0 Å from the fault's middle. A negative one means that the fault binds the guest. The crystal has slipped by 0.43 of the vector, where its energy is highest, so a negative one lowers the barrier to slip.", "method": "r²SCAN in our DFT code, with plane waves and PAW, in a fixed periodic cell of 102 sites, in which the faults lie 22 Å apart and the guest 8.9 Å from its images. The learned potential PET-MAD, which knows no charge, relaxed 15 starts, with the guest or its neighbours pushed off each site. r²SCAN relaxed every atom, from each ideal site, keeping each start's symmetry, with each atomic plane's centre held sideways. The plane waves faded out smoothly about a cutoff of 450 eV, with Gaussian smearing of 0.2 eV, and energies are taken to zero width. It was relaxed on 4×4×1 k-points, and its energy is on 7×7×2. Our DFT code's search for lower electronic states ran on each final structure, on the coarser mesh, and included magnetic ones. PBEsol and RPBE repeated the main sites as single points on r²SCAN's structures, at 300 and 300 eV. The structures were scaled by 0.993 for PBEsol and 1.008 for RPBE, which brings the pure host to that functional's own volume. As one of a random few per cent, r²SCAN's single points were repeated in VASP 6.6.1, at 520 eV and from our DFT code's moments, on the coarser mesh and with our DFT code's change to the finer one added. There is no spin–orbit coupling, and no vibration or temperature. Neighbours are listed out to 3.33 Å, or to 1.22 times the nearest one's distance if that is more.", "known_errors": "These segregation energies haven't been checked against measurements. Wider or longer cells, or denser k-meshes, moved the energies of ten substitutional solutes in nonmagnetic elemental metals by 0.005 eV (5%) on average, and at most by 0.02. Larger cells weren't tried in compounds. A search with three times the starts and no symmetry changed one of 13 cases drawn at random, none of them an interstitial, by over 0.01 eV. That was Ni in TiN, by 0.06, which can leave its site in several directions. A metal's expansion is an estimate, corrected by the finer mesh's stress and a guessed stiffness, and can differ by 0.05 Å from its relaxed structure's.", "segregation_energy_on_the_site_nearest_the_fault's_middle_eV": {"r2SCAN": -0.816, "PBEsol": -0.791, "RPBE": -0.777, "r2SCAN in VASP": -0.811}, "agreement": "The methods agree on the sign. They span 0.039, or 5% of their mean size.", "sites": [{"height_ang": -0.75, "segregation_energy_eV": {"r2SCAN": -0.816, "PBEsol": -0.791, "RPBE": -0.777, "r2SCAN in VASP": -0.811}, "r2SCAN": {"without_the_guest": {"neighbours_ang": "2 Mo at 2.701, 3 Mo at 2.724, 2 Mo at 2.729, 1 Mo at 2.857, 3 Mo at 3.147", "bader_charge_e": -0.03}, "neighbours_ang": "2 Mo at 2.759, 3 Mo at 2.784, 1 Mo at 2.837, 1 Mo at 2.910, 1 Mo at 2.921, 2 Mo at 3.134, 1 Mo at 3.168", "move_off_the_site_ang": 0.03, "bader_charge_e": -0.25, "segregation_on_the_coarser_mesh_eV": -0.828}}, {"height_ang": -2.03, "segregation_energy_eV": {"r2SCAN": -0.433, "PBEsol": -0.392, "RPBE": -0.393, "r2SCAN in VASP": -0.43}, "r2SCAN": {"without_the_guest": {"neighbours_ang": "1 Mo at 2.715, 4 Mo at 2.727, 2 Mo at 2.730, 1 Mo at 2.857, 1 Mo at 3.139, 4 Mo at 3.150", "bader_charge_e": 0.02}, "neighbours_ang": "2 Mo at 2.809, 4 Mo at 2.815, 1 Mo at 2.834, 1 Mo at 2.851, 2 Mo at 3.118, 1 Mo at 3.174, 2 Mo at 3.185", "move_off_the_site_ang": 0.08, "bader_charge_e": -0.25, "segregation_on_the_coarser_mesh_eV": -0.469}}, {"height_ang": -3.32, "segregation_energy_eV": {"r2SCAN": 0.037}, "r2SCAN": {"without_the_guest": {"neighbours_ang": "1 Mo at 2.715, 3 Mo at 2.722, 4 Mo at 2.730, 1 Mo at 3.139, 3 Mo at 3.145, 2 Mo at 3.152", "bader_charge_e": 0.01}, "neighbours_ang": "2 Mo at 2.796, 5 Mo at 2.802, 1 Mo at 2.807, 1 Mo at 3.105, 5 Mo at 3.140", "move_off_the_site_ang": 0.0, "bader_charge_e": -0.22, "segregation_on_the_coarser_mesh_eV": 0.004}}, {"height_ang": -9.74, "segregation_energy_eV": {"r2SCAN": -0.022}, "r2SCAN": {"without_the_guest": {"neighbours_ang": "7 Mo at 2.728, 1 Mo at 2.732, 5 Mo at 3.150, 1 Mo at 3.154", "bader_charge_e": 0.0}, "neighbours_ang": "8 Mo at 2.801, 5 Mo at 3.144, 1 Mo at 3.147", "move_off_the_site_ang": 0.0, "bader_charge_e": -0.23, "segregation_on_the_coarser_mesh_eV": -0.075}}, {"height_ang": -11.03, "role": "the reference", "stands_at_eV": 0.0, "r2SCAN": {"without_the_guest": {"neighbours_ang": "8 Mo at 2.729, 6 Mo at 3.150", "bader_charge_e": 0.0}, "neighbours_ang": "8 Mo at 2.801, 6 Mo at 3.143", "move_off_the_site_ang": 0.0, "bader_charge_e": -0.23}}], "relaxation_volume_at_the_reference_from_the_cell's_pressure_r2SCAN_ang3": 3.9, "clean_fault_r2SCAN": {"energy_mJ_per_m2": 1591, "expansion_along_the_normal_ang": 0.18, "volume_for_each_site_ang3": 15.77}, "perfect_crystal_r2SCAN": {"space_group": "Im-3m (229)", "unstrained_cell_to_which_the_indices_refer": {"a_ang": 3.151, "b_ang": 3.151, "c_ang": 3.151, "alpha": 90.0, "beta": 90.0, "gamma": 90.0}, "bulk_modulus_at_fixed_shape_and_sites_GPa": 272}, "structures_r2SCAN": {"about": "The atoms are those nearest the guest, in Å from it, with z along the fault's normal.", "cell_ang": [[0.0, -8.912, 0.0], [8.186, 4.456, 0.0], [0.646, -2.228, 22.051]], "at_a_height_of_-0.75_ang": ["Sn 0.000 0.000 0.000", "Mo -0.308 2.301 1.491", "Mo -0.318 -2.298 1.493", "Mo -0.937 -2.261 -1.321", "Mo 0.916 0.003 -2.630", "Mo -0.937 2.267 -1.319", "Mo 0.629 0.005 2.766", "Mo 2.910 0.008 -0.036", "Mo -2.921 -0.003 -0.031", "Mo 1.807 -2.206 -1.297", "Mo 1.807 2.212 -1.294", "Mo -1.838 0.004 -2.581", "Mo -2.112 0.002 2.786", "Mo 2.471 -2.260 1.498", "Mo 2.475 2.271 1.499", "Mo -3.006 2.249 1.486", "Mo -3.011 -2.244 1.490", "Mo 3.341 0.003 2.742", "Mo -0.035 -4.449 -0.066", "Mo -3.657 -2.206 -1.314", "Mo -3.655 2.213 -1.313", "Mo -0.021 -2.229 -3.879", "Mo -0.021 2.237 -3.879", "Mo 3.648 0.003 -2.599", "Mo -1.193 -2.229 4.053", "Mo -1.193 2.237 4.051", "Mo 1.539 -2.229 4.055", "Mo 1.541 2.235 4.057"], "at_the_reference": ["Sn 0.000 0.000 0.000", "Mo 0.924 2.290 1.321", "Mo -0.924 -2.290 -1.321", "Mo 0.924 0.001 -2.645", "Mo 2.801 0.000 0.004", "Mo -0.924 -0.001 2.645", "Mo -2.801 0.000 -0.004", "Mo 0.923 -2.292 1.322", "Mo -0.923 2.292 -1.322", "Mo 1.826 -2.214 -1.283", "Mo -1.826 2.214 1.283", "Mo 1.827 2.213 -1.282", "Mo -1.827 -2.213 1.282", "Mo 1.815 0.000 2.567", "Mo -1.815 0.000 -2.567", "Mo 3.631 -2.231 1.297", "Mo -3.631 2.231 -1.297", "Mo 0.000 -4.456 0.000", "Mo 3.632 2.232 1.299", "Mo -3.632 -2.232 -1.299", "Mo -3.650 0.001 2.586", "Mo 3.650 -0.001 -2.586", "Mo 0.000 -2.240 -3.876", "Mo 0.000 2.240 3.876", "Mo 0.001 2.238 -3.878", "Mo -0.001 -2.238 3.878"]}, "run_times": ["r²SCAN relaxation of the perfect crystal, in our DFT code (1 atoms): 13 s on 8 vCPUs (AMD EPYC).", "r²SCAN single points of the perfect crystal, in our DFT code, in which at least one calculation stopped for want of memory (17 atoms): 650 s on 8 vCPUs (AMD EPYC).", "r²SCAN relaxations and single points along a slip, in our DFT code, 2 runs (17 atoms): 301 to 2,166 s each on 16 vCPUs (AMD EPYC).", "a search of a guest's sites and forms on the learned potential PET-MAD (102 atoms): 25 s on 16 vCPUs (Intel Xeon).", "r²SCAN runs of the wide cell without a guest, in our DFT code, 2 runs (102 atoms): 215 to 820 s each on 16 vCPUs (AMD EPYC, Intel Xeon).", "r²SCAN relaxation and single point of a guest at one site, in our DFT code, 5 runs (102 atoms): 1,162 to 2,816 s each on 16 vCPUs (AMD EPYC, AMD EPYC 9755, Intel Xeon).", "PBEsol search for the perfect crystal's volume, in our DFT code (1 atoms): 5 s on 8 vCPUs (AMD EPYC).", "PBEsol single points on r²SCAN's structures, in our DFT code, 3 runs (102 atoms): 380 to 673 s each on 16 vCPUs (AMD EPYC, AMD EPYC 9755, Intel Xeon).", "RPBE search for the perfect crystal's volume, in our DFT code (1 atoms): 6 s on 8 vCPUs (AMD EPYC).", "RPBE single points on r²SCAN's structures, in our DFT code, 3 runs (102 atoms): 616 to 1,087 s each on 16 vCPUs (Intel Xeon, Intel Xeon 6975P-C)."]}